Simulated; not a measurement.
{"material": "Pnma ScAlO₃(110) on P2/c NiWO₄(010)", "family": "junctions of semiconductors and insulators", "design": {"substrate": "NiWO4", "film": "ScAlO3", "fit": 1}, "method": "One abrupt interface between two stoichiometric slabs in vacuum, at 0 K, with the film strained to the substrate. Indices are on the axes of each space group's standard setting. Each crystal was relaxed beforehand in r²SCAN+rVV10 in VASP. The learned potential PET-MAD ranked its faces and endings, and with D3 chose the arrangement, and but for magnetic metals and some other magnets set the film's thinning and inner displacements and each slab's far face, which DFT holds as they are. r²SCAN+rVV10 in our DFT code (PAW, 480 eV, dipole correction) relaxed up to 6 Å on each side of the interface, and the same atoms of each slab alone, for up to three pairs of endings. The values are those of the pair with the highest work of separation less the cost of its two cuts, which is the potential's less what the bare slabs gain in DFT. Band edges are those of the unstrained bulk crystals in HSE06, plus any spin–orbit shift from r²SCAN in VASP, lined up by the atoms' potentials in each slab's middle, and followed to the interface along any field there.", "check_against_measurements": {"summary": "The valence offsets were compared with published measurements on 103 pairs, whatever face was measured, and the conduction offsets on 40, many of them derived from measured gaps. They were 0.91 and 0.93 eV off (root mean square). Half of the valence offsets were within 0.38 eV, but 19 missed by over 1 eV, and the worst by 3.9 eV. Sorted afterwards, those with a face that is said to be made neutral by a partly filled plane, or with a warning of a field, did no better than predicting no change, and those with a gap of over 6 eV were about 1.2 eV off. The work and the dipole are unchecked. About a fifth of the library was added after this comparison: most of its magnets, ordered alloys and semimetals, every crystal of over 24 atoms, and those with Pr, Nd or a noble gas.", "properties": {"valence offset": {"bar": "missed, with a mean error in a change of 0.92 eV, against a bar of 0.35 and 1.76 for predicting no change", "least_change_taken_as_resolved": "0.95 eV"}, "conduction offset": {"bar": "missed, with a mean error in a change of 0.70 eV, against a bar of 0.35 and 1.42 for predicting no change", "least_change_taken_as_resolved": "0.95 eV"}}}, "warnings": ["HSE06 can miss a magnet's gap by over 1 eV. It makes those of iron(III)'s and chromium(III)'s oxides too wide, and those of manganese(II)'s compounds too narrow.", "Nothing tests how far the two crystals would react in time, or whether this interface could be grown. Other faces, endings or oxygen contents can give very different values."], "caution": "Some of these results are doubtful; see the notes after them.", "substrate": {"formula": "NiWO4", "space_group": "P2/c", "lattice_lengths_A": [4.557, 5.634, 4.89], "face": "(010)", "cells_in_the_ending": 1, "outer_planes_before_relaxing": "Ni₂O₄, W₂ at 1.1 Å, O₄ at 1.5 Å, O₄ at 2.7 Å", "on_the_relaxed_bare_face": "each element's outermost atom lies at a depth of 0.0 Å for O, 0.4 Å for Ni and 1.1 Å for W", "hse06_gap_eV": 3.89, "r2scan_rvv10_gap_without_spin_orbit_coupling_eV": 2.11, "spin_orbit_coupling_included": false, "bare_ionisation_energy_eV": 7.55, "bare_electron_affinity_eV": 3.67}, "film": {"formula": "ScAlO3", "space_group": "Pnma", "lattice_lengths_A": [5.224, 7.183, 4.926], "face": "(110)", "cells_in_the_ending": 1, "outer_planes_before_relaxing": "O₂, ScO at 0.6 Å, Al₂ at 1.2 Å, ScO at 1.9 Å (the cut goes through a plane of ScO₃, and leaves it partly filled, with O₂)", "on_the_relaxed_bare_face": "each element's outermost atom lies at a depth of 0.0 Å for O, 0.5 Å for Sc and 1.2 Å for Al", "note": "The lattice lengths are the unstrained crystal's, and the bare levels the strained film's.", "hse06_gap_eV": 6.54, "r2scan_rvv10_gap_without_spin_orbit_coupling_eV": 5.15, "spin_orbit_coupling_included": false, "bare_ionisation_energy_eV": 8.4, "bare_electron_affinity_eV": 1.86}, "fit": "1 cell of ScAlO₃(110) on 1 of NiWO₄(010), with [001] along [001], in 44.6 Å² and 186 atoms; the film is strained by +2.6% and −0.7% in the plane and −0.2% along its normal", "values": {"valence_offset_eV": -0.58, "conduction_offset_eV": 2.07, "work_of_separation_J_per_m2": 1.44, "shortest_distance_across_A": 1.99, "interface_dipole_eV": 0.27, "alignment": "straddling (type I), with the lower conduction edge in NiWO₄ and the higher valence edge in NiWO₄"}, "standard_errors": {}, "definitions": {"valence_offset_eV": "The film's valence edge less the substrate's.", "conduction_offset_eV": "The film's conduction edge less the substrate's.", "work_of_separation_J_per_m2": "The energy to part the interface into two relaxed slabs, with the film still strained.", "shortest_distance_across_A": "The shortest distance between an atom of the substrate and one of the film.", "interface_dipole_eV": "How far joining raises the film's levels against the substrate's, from where a common vacuum level puts them."}, "search": ["the learned potential PET-MAD, with D3's dispersion, relaxed 32 placings of 2 pairs of endings, and has a work of separation of 1.43 J/m² for this one", "NiWO₄ ends, before relaxing and in one cell of its face, in Ni₂O₄, W₂ at 1.1 Å, O₄ at 1.5 Å, O₄ at 2.7 Å", "ScAlO₃ ends, before relaxing and in one cell of its face, in O₂, ScO at 0.6 Å, Al₂ at 1.2 Å, ScO at 1.9 Å (the cut goes through a plane of ScO₃, and leaves it partly filled, with O₂)", "the potential has no spin, and was given Mg in place of Ni"], "other_endings": ["in the same DFT with ScAlO₃ ending in Sc, O₂ at 0.4 Å, O at 0.8 Å, Al₂ at 1.4 Å (the cut goes through a plane of ScO₄, and leaves it partly filled, with O₂), which ranks 0.34 J/m² behind: valence offset −0.34 eV, conduction offset +2.30 eV, dipole −0.70 eV and work of separation 1.09 J/m², with a bare ionisation energy of 7.20 eV for ScAlO₃ and Sc–O nearest across (its joined cell's furthest atom, of Sc, moved 0.75 Å)"], "bonding": "shortest distance across 1.99 Å (Sc–O, the film's atom first); contacts within 1.17 times their covalent radii and 0.7 Å of both atoms' shortest: Sc–O 2.2 per nm² at 1.99 Å, O–Ni 6.7 per nm² at 2.00–2.11 Å, Al–O 2.2 per nm² at 2.13 Å", "magnetism": ["bulk NiWO₄ is antiferromagnetic, with 1.6 µB on Ni, which came lowest from 7 collinear starts in VASP's r²SCAN before it was relaxed, by 11 meV for each magnetic atom; longer and non-collinear orders weren't tried, and the real crystal's may differ", "in our DFT code's spheres, which differ from VASP's, its magnetic atoms nearest the interface have 1.6 µB on Ni, against 1.6 µB on Ni at the bare face; inside the slab they have 1.6 µB on Ni", "NiWO₄'s cells are counted as magnetic ones, and its slab's moments needn't cancel", "NiWO₄'s edges leave out spin–orbit coupling", "with spins started as in the bulk, the joined cell has 0.0 µB, and its parts 0.0"], "moments_of_the_structures_atoms_bohr_magnetons": [-0.02, 0.02, 0.02, -0.02, 1.58, -1.58, -0.0, 0.0, -0.05, 0.05, 0.05, -0.05, 0.02, -0.02, -0.02, 0.02, 0.0, 0.0, 1.64, -1.64, 0.05, -0.05, -0.05, 0.05, -0.05, 0.05, 0.05, -0.05, 1.63, -1.63, -0.0, 0.0, -0.02, 0.02, 0.02, -0.02, 0.02, -0.02, -0.02, 0.02, -0.0, 0.0, 1.62, -1.62, 0.06, -0.06, -0.06, 0.06, -0.05, 0.05, 0.06, -0.06, 1.62, -1.62, -0.0, -0.0, -0.02, 0.02, 0.02, -0.02, 0.02, -0.02, -0.02, 0.02, -0.0, 0.0, 1.63, -1.63, 0.05, -0.05, -0.06, 0.06, -0.05, 0.05, 0.06, -0.06, 1.62, -1.63, 0.0, 0.01, -0.02, 0.02, 0.02, -0.02, 0.02, -0.02, -0.04, 0.01, -0.0, -0.0, 1.64, -1.61, 0.02, -0.02, -0.03, 0.03, -0.0, -0.0, -0.0, -0.0, 0.0, -0.0, 0.0, 0.0, 0.0, 0.0, 0.0, -0.0, 0.0, 0.0, -0.0, -0.0, -0.0, -0.0, 0.0, 0.0, 0.0, 0.0, -0.0, 0.0, 0.0, 0.0, 0.0, 0.0, -0.0, 0.0, 0.0, -0.0, -0.0, 0.0, 0.0, 0.0, 0.0, -0.0, 0.0, -0.0, -0.0, 0.0, 0.0, 0.0, -0.0, 0.0, 0.0, 0.0, -0.0, 0.0, -0.0, -0.0, -0.0, 0.0, 0.0, -0.0, 0.0, 0.0, 0.0, -0.0, -0.0, 0.0, 0.0, -0.0, 0.0, -0.0, 0.0, 0.0, 0.0, 0.0, -0.0, -0.0, 0.0, 0.0, 0.0, 0.0, 0.0, 0.0, -0.0, 0.0, -0.0, 0.0, -0.0, -0.0, 0.0, 0.0, 0.05, -0.0, -0.05, 0.05], "structure": {"cell_A": [[4.89, 0.0, 0.0], [-0.04, 9.114, 0.0], [0.0, 0.0, 56.0]], "symbols": "O O O O Ni Ni W W O O O O O O O O W W Ni Ni O O O O O O O O Ni Ni W W O O O O O O O O W W Ni Ni O O O O O O O O Ni Ni W W O O O O O O O O W W Ni Ni O O O O O O O O Ni Ni W W O O O O O O O O W W Ni Ni O O O O O O Sc O Al Al O Sc O O O O Sc O Al Al O Sc O O O O Sc O Al Al O Sc O O O O Sc O Al Al O Sc O O O O Sc O Al Al O Sc O O O O Sc O Al Al O Sc O O O O Sc O Al Al O Sc O O O O Sc O Al Al O Sc O O O O Sc O Al Al O Sc O O", "substrate_atoms": 96, "positions_from_the_learned_potential_A": [[4.53, 5.73, 7.17], [2.75, 7.94, 7.17], [4.55, 1.18, 7.17], [2.77, 3.38, 7.17], [1.18, 9.11, 7.68], [1.2, 4.56, 7.68], [3.64, 6.83, 8.25], [3.66, 2.28, 8.25], [2.14, 5.81, 8.78], [0.24, 7.86, 8.78], [2.16, 1.26, 8.78], [0.26, 3.3, 8.78], [2.7, 7.86, 9.96], [4.57, 5.82, 9.96], [2.72, 3.3, 9.96], [4.59, 1.26, 9.96], [1.19, 6.84, 10.43], [1.21, 2.28, 10.43], [3.63, 9.11, 11.28], [3.65, 4.55, 11.28], [0.43, 8.0, 11.54], [1.95, 5.67, 11.54], [0.45, 3.45, 11.54], [1.97, 1.11, 11.54], [4.4, 5.65, 12.96], [2.87, 8.02, 12.96], [4.42, 1.09, 12.96], [2.89, 3.46, 12.96], [1.18, 9.11, 13.16], [1.2, 4.56, 13.16], [3.64, 6.84, 14.08], [3.66, 2.28, 14.08], [2.07, 5.82, 14.49], [0.31, 7.85, 14.49], [2.09, 1.26, 14.49], [0.33, 3.29, 14.49], [2.76, 7.85, 15.71], [4.52, 5.82, 15.71], [2.78, 3.29, 15.71], [4.54, 1.26, 15.71], [1.19, 6.84, 16.11], [1.21, 2.28, 16.11], [3.67, 0.0, 17.03], [3.65, 4.56, 17.03], [0.43, 8.02, 17.23], [1.96, 5.65, 17.23], [0.45, 3.46, 17.23], [1.98, 1.09, 17.23], [4.4, 5.65, 18.59], [2.87, 8.02, 18.59], [4.42, 1.09, 18.59], [2.89, 3.46, 18.59], [1.18, 9.11, 18.8], [1.2, 4.56, 18.8], [3.64, 6.84, 19.72], [3.66, 2.28, 19.72], [2.07, 5.82, 20.12], [0.31, 7.85, 20.12], [2.09, 1.26, 20.12], [0.33, 3.29, 20.12], [2.76, 7.85, 21.34], [4.52, 5.82, 21.34], [2.78, 3.29, 21.34], [4.54, 1.26, 21.34], [1.19, 6.84, 21.74], [1.21, 2.28, 21.74], [3.67, 0.0, 22.66], [3.65, 4.56, 22.66], [0.43, 8.02, 22.87], [1.96, 5.65, 22.87], [0.45, 3.46, 22.87], [1.98, 1.09, 22.87], [4.4, 5.71, 24.4], [2.89, 7.99, 24.37], [4.41, 1.09, 24.23], [2.91, 3.48, 24.24], [1.15, 9.06, 24.53], [1.23, 4.6, 24.54], [3.65, 6.87, 25.54], [3.59, 2.23, 25.34], [2.11, 5.83, 25.98], [0.29, 7.87, 26.0], [2.05, 1.3, 25.69], [0.27, 3.33, 25.77], [2.75, 7.86, 27.17], [4.57, 5.84, 27.25], [2.66, 3.38, 26.92], [4.48, 1.33, 26.95], [1.23, 6.82, 27.65], [1.08, 2.46, 27.36], [3.79, 0.03, 28.47], [3.45, 4.44, 28.39], [0.54, 7.92, 28.91], [2.07, 5.81, 28.89], [0.36, 3.55, 28.55], [2.0, 1.16, 28.25], [3.54, 0.4, 48.83], [0.96, 8.08, 48.39], [1.77, 0.86, 48.35], [0.64, 2.85, 48.23], [1.79, 3.81, 47.34], [4.3, 8.57, 47.58], [2.93, 5.14, 47.24], [1.72, 6.9, 46.89], [2.51, 2.25, 46.74], [0.31, 0.7, 46.55], [2.71, 8.7, 46.46], [4.63, 7.07, 46.41], [4.45, 2.59, 46.42], [0.64, 4.49, 46.13], [4.01, 5.47, 45.59], [1.78, 0.92, 45.47], [2.55, 6.45, 44.95], [3.99, 8.28, 44.72], [3.48, 3.84, 44.74], [0.77, 2.28, 44.53], [3.21, 1.12, 44.36], [1.07, 8.67, 44.28], [1.53, 4.24, 44.16], [0.12, 6.05, 43.98], [1.65, 7.04, 43.41], [4.11, 2.48, 43.45], [3.16, 8.01, 42.85], [1.8, 0.76, 42.66], [2.26, 5.38, 42.55], [0.17, 3.8, 42.39], [2.62, 2.7, 42.33], [4.72, 1.12, 42.18], [4.23, 5.74, 42.06], [0.72, 7.61, 41.87], [4.1, 8.59, 41.31], [1.68, 4.04, 41.31], [2.63, 0.47, 40.74], [4.01, 2.33, 40.56], [3.52, 6.96, 40.44], [0.74, 5.38, 40.29], [3.18, 4.28, 40.22], [1.09, 2.69, 40.07], [1.54, 7.32, 39.96], [0.19, 0.07, 39.76], [1.69, 1.06, 39.2], [4.11, 5.61, 39.2], [3.19, 2.05, 38.64], [1.79, 3.91, 38.44], [2.25, 8.54, 38.33], [0.15, 6.95, 38.18], [2.6, 5.85, 38.11], [4.71, 4.27, 37.96], [4.22, 8.89, 37.84], [0.75, 1.64, 37.66], [4.12, 2.63, 37.09], [1.66, 7.19, 37.09], [2.62, 3.62, 36.53], [4.0, 5.49, 36.34], [3.54, 1.0, 36.22], [0.72, 8.53, 36.07], [3.17, 7.43, 36.01], [1.08, 5.85, 35.85], [1.57, 1.36, 35.74], [0.17, 3.22, 35.55], [1.69, 4.2, 34.99], [4.11, 8.73, 34.96], [3.21, 5.17, 34.42], [1.81, 6.96, 34.18], [2.26, 2.55, 34.14], [0.17, 0.99, 34.02], [2.57, 8.92, 33.88], [4.72, 7.37, 33.67], [4.23, 2.94, 33.69], [0.82, 4.78, 33.44], [4.23, 5.74, 32.78], [1.63, 1.15, 32.97], [2.68, 6.68, 32.16], [3.83, 8.6, 32.0], [3.62, 4.12, 32.06], [0.72, 2.54, 31.84], [3.1, 1.42, 31.93], [0.92, 8.9, 31.69], [1.68, 4.44, 31.47], [0.36, 6.09, 31.18], [1.53, 7.39, 30.79], [4.0, 2.6, 30.89], [2.85, 8.42, 30.17], [1.62, 1.21, 30.21], [2.63, 3.27, 29.96], [4.59, 1.35, 29.77]], "relaxed_positions_A": [[4.53, 5.73, 7.17], [2.75, 7.94, 7.17], [4.55, 1.18, 7.17], [2.77, 3.38, 7.17], [1.18, 9.11, 7.68], [1.2, 4.56, 7.68], [3.64, 6.83, 8.25], [3.66, 2.28, 8.25], [2.14, 5.81, 8.78], [0.24, 7.86, 8.78], [2.16, 1.26, 8.78], [0.26, 3.3, 8.78], [2.7, 7.86, 9.96], [4.57, 5.82, 9.96], [2.72, 3.3, 9.96], [4.59, 1.26, 9.96], [1.19, 6.84, 10.43], [1.21, 2.28, 10.43], [3.63, 9.11, 11.28], [3.65, 4.55, 11.28], [0.43, 8.0, 11.54], [1.95, 5.67, 11.54], [0.45, 3.45, 11.54], [1.97, 1.11, 11.54], [4.4, 5.65, 12.96], [2.87, 8.02, 12.96], [4.42, 1.09, 12.96], [2.89, 3.46, 12.96], [1.18, 9.11, 13.16], [1.2, 4.56, 13.16], [3.64, 6.84, 14.08], [3.66, 2.28, 14.08], [2.07, 5.82, 14.49], [0.31, 7.85, 14.49], [2.09, 1.26, 14.49], [0.33, 3.29, 14.49], [2.76, 7.85, 15.71], [4.52, 5.82, 15.71], [2.78, 3.29, 15.71], [4.54, 1.26, 15.71], [1.19, 6.84, 16.11], [1.21, 2.28, 16.11], [3.67, 0.0, 17.03], [3.65, 4.56, 17.03], [0.43, 8.02, 17.23], [1.96, 5.65, 17.23], [0.45, 3.46, 17.23], [1.98, 1.09, 17.23], [4.4, 5.65, 18.59], [2.87, 8.02, 18.59], [4.42, 1.09, 18.59], [2.89, 3.46, 18.59], [1.18, 9.11, 18.8], [1.2, 4.56, 18.8], [3.64, 6.84, 19.72], [3.66, 2.28, 19.72], [2.07, 5.82, 20.12], [0.31, 7.85, 20.12], [2.09, 1.26, 20.12], [0.33, 3.29, 20.12], [2.76, 7.85, 21.34], [4.52, 5.82, 21.34], [2.78, 3.29, 21.34], [4.54, 1.26, 21.34], [1.19, 6.84, 21.74], [1.21, 2.28, 21.74], [3.67, 0.0, 22.66], [3.65, 4.56, 22.66], [0.43, 8.02, 22.87], [1.96, 5.65, 22.87], [0.45, 3.46, 22.87], [1.98, 1.09, 22.87], [4.42, 5.7, 24.36], [2.88, 8.0, 24.34], [4.42, 1.09, 24.21], [2.9, 3.5, 24.22], [1.16, 9.08, 24.47], [1.22, 4.6, 24.47], [3.64, 6.86, 25.5], [3.6, 2.24, 25.33], [2.09, 5.83, 25.93], [0.3, 7.88, 25.96], [2.05, 1.31, 25.66], [0.3, 3.34, 25.73], [2.76, 7.86, 27.15], [4.54, 5.84, 27.2], [2.69, 3.38, 26.92], [4.49, 1.32, 26.93], [1.22, 6.83, 27.6], [1.09, 2.45, 27.33], [3.75, 0.06, 28.46], [3.48, 4.45, 28.39], [0.54, 7.91, 28.91], [2.05, 5.77, 28.81], [0.33, 3.55, 28.5], [2.02, 1.15, 28.23], [3.54, 0.39, 48.8], [0.96, 8.06, 48.37], [1.77, 0.85, 48.32], [0.64, 2.84, 48.21], [1.79, 3.8, 47.31], [4.3, 8.56, 47.56], [2.93, 5.13, 47.22], [1.72, 6.88, 46.87], [2.51, 2.24, 46.72], [0.31, 0.68, 46.52], [2.71, 8.69, 46.44], [4.63, 7.06, 46.39], [4.45, 2.57, 46.39], [0.64, 4.48, 46.1], [4.01, 5.46, 45.56], [1.78, 0.91, 45.44], [2.55, 6.44, 44.93], [3.99, 8.27, 44.7], [3.48, 3.82, 44.71], [0.77, 2.27, 44.51], [3.21, 1.1, 44.33], [1.07, 8.66, 44.25], [1.53, 4.23, 44.13], [0.12, 6.04, 43.96], [1.65, 7.02, 43.39], [4.11, 2.47, 43.42], [3.16, 8.0, 42.83], [1.8, 0.74, 42.63], [2.26, 5.37, 42.52], [0.17, 3.79, 42.37], [2.62, 2.68, 42.3], [4.72, 1.1, 42.15], [4.23, 5.73, 42.03], [0.72, 7.59, 41.85], [4.1, 8.58, 41.28], [1.68, 4.03, 41.28], [2.63, 0.45, 40.72], [4.01, 2.32, 40.53], [3.52, 6.94, 40.41], [0.74, 5.36, 40.26], [3.18, 4.26, 40.2], [1.09, 2.68, 40.04], [1.54, 7.31, 39.93], [0.19, 0.05, 39.74], [1.69, 1.05, 39.17], [4.11, 5.6, 39.17], [3.19, 2.04, 38.61], [1.79, 3.89, 38.42], [2.25, 8.52, 38.3], [0.15, 6.94, 38.15], [2.6, 5.84, 38.08], [4.71, 4.26, 37.93], [4.22, 8.88, 37.82], [0.75, 1.63, 37.63], [4.12, 2.62, 37.07], [1.66, 7.18, 37.07], [2.62, 3.61, 36.5], [4.0, 5.47, 36.31], [3.54, 0.98, 36.2], [0.72, 8.52, 36.05], [3.17, 7.42, 35.98], [1.08, 5.83, 35.83], [1.57, 1.35, 35.71], [0.17, 3.21, 35.52], [1.69, 4.19, 34.97], [4.11, 8.72, 34.94], [3.22, 5.16, 34.39], [1.8, 6.95, 34.16], [2.26, 2.54, 34.11], [0.16, 0.98, 33.99], [2.57, 8.91, 33.85], [4.71, 7.37, 33.64], [4.23, 2.94, 33.66], [0.82, 4.77, 33.41], [4.22, 5.74, 32.76], [1.63, 1.15, 32.94], [2.68, 6.67, 32.13], [3.83, 8.59, 31.99], [3.61, 4.11, 32.03], [0.72, 2.54, 31.81], [3.1, 1.42, 31.89], [0.93, 8.9, 31.67], [1.68, 4.46, 31.43], [0.36, 6.09, 31.16], [1.51, 7.39, 30.73], [4.0, 2.6, 30.85], [2.86, 8.41, 30.15], [1.63, 1.19, 30.18], [2.62, 3.27, 29.92], [4.59, 1.34, 29.74]], "largest_force_eV_per_A": 0.078}, "notes_on_the_results": {"warnings": ["ScAlO₃'s bare levels, and so the dipole, are those of its partly filled plane, and may be far from a real surface's. So may the line-up, where the crystals hardly bond."]}, "run_times": ["structure search with the learned potential PET-MAD and D3 (186 atoms): 434 s on 16 vCPUs (Intel Xeon).", "r²SCAN+rVV10 potentials and edges of a bulk crystal in our DFT code, 2 runs (20 to 24 atoms): 5 to 18 s each on 16 vCPUs (AMD EPYC).", "HSE06 band edges of a bulk crystal in our DFT code (24 atoms): 15 s on 60 vCPUs (AMD EPYC).", "HSE06 band edges of a bulk crystal in our DFT code (20 atoms): 11 s on 16 vCPUs (AMD EPYC).", "r²SCAN+rVV10 relaxation of a slab in our DFT code, 5 runs (90 to 186 atoms): 100 to 1,598 s each on 16 vCPUs (AMD EPYC, Intel Xeon).", "r²SCAN+rVV10 single point of a slab in our DFT code, 5 runs (90 to 186 atoms): 31 to 376 s each on 16 vCPUs (AMD EPYC, Intel Xeon)."]}